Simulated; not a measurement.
{"formula": "Hf2TiRh3", "space_group": "Immm", "property": "plasma frequency and Fermi velocity", "method": {"name": "r²SCAN", "program": "The DFT code and BoltzTraP2 26.3.1", "known_error": "In our tests on 28 metals, its plasma frequencies missed the measured ones by 13% in the median and were mostly too high, most of all in the magnets Fe and FeSn, at 1.7 and 2.6 times the measured."}, "notes": ["BoltzTraP2 interpolated the bands from 346 irreducible k-points. The sums over the Fermi surface are at 300 K, without spin–orbit coupling. The plasma frequency is Drude's, unscreened. All electrons are taken to have one mean free path λ, which isn't calculated. Correlations that make electrons heavier are left out."], "structure": {"cell": {"a": 3.144, "b": 4.334, "c": 14.681}, "sites": [["Hf", "4i", 0, 0, 0.3262], ["Ti", "2b", 0, 0.5, 0.5], ["Rh", "2d", 0.5, 0, 0.5], ["Rh", "4i", 0, 0, 0.1394]], "relaxed_in": "r²SCAN", "starting_structure": "a guess, made by putting other elements into another crystal's structure, and relaxing or resizing it with learned potentials"}, "values": {"plasma_frequency_eV": 3.49, "rms_fermi_velocity_1e5_m_per_s": 4.25, "resistivity_times_mean_free_path_1e-16_ohm_m2": 18.5, "lowest_plasma_frequency_eV": 2.51, "highest_plasma_frequency_eV": 3.98, "resistivity_times_mean_free_path_along_best_axis_1e-16_ohm_m2": 15.0, "resistivity_times_mean_free_path_along_worst_axis_1e-16_ohm_m2": 33.7}, "ground_state": {"method": "r²SCAN", "program": "dft", "energy_above_hull_meV_per_atom": 0, "magnetic_order": "none"}, "notes_on_the_results": {"notes": ["The plasma frequency is 3.98 eV along b, 3.79 along a and 2.51 along c, with a root mean square of 3.49. On their own k-mesh, these sums have 0.43 states per eV and atom at the Fermi level.", "The resistivity times λ is 15.0 × 10⁻¹⁶ Ω m² along b, 15.2 along a and 33.7 along c, with a harmonic mean of 18.5."]}, "run_times": {"this_property": ["r²SCAN single point with band energies (6 atoms, 480 k-points, bands at 142 k-points): 14 s on 4 vCPUs (AMD EPYC).", "r²SCAN single point with band energies, 2 runs (6 atoms, 480 k-points): 10 s (bands at 346 k-points) and 12 s (bands at 320 k-points) on 16 vCPUs (AMD EPYC).", "BoltzTraP2, band interpolation and Boltzmann transport, 2 runs (6 atoms): 5 s (6 bands, 346 irreducible k-points) and 6 s (7 bands, 142 irreducible k-points) on 4 vCPUs (AMD EPYC).", "Together these used 7.5 vCPU-minutes."]}}